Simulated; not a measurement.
{"series": "The wires of TaAs (TaAs type) along [110]", "what_changes": "the diameter, and with it the cross-section's shape and any surplus element", "about": "These values are gathered from the members' own records, and the series may have further members that aren't given here. A pair of members is compared in the methods that have both. The methods disagree on it if two put it in opposite orders, each by more than any stated margin, and it's otherwise too close to tell if one is within that margin. Signs are counted likewise. A percentage is null where the mean size is within the margin. Agreement between methods doesn't show that they're right.", "quantities": [{"quantity": "the ballistic conductance per area along [110], in 1/(fΩ m²)", "methods_and_checks": [{"for": ["0.43 nm, of Ta2As2", "1.62 nm, of Ta29As29"], "about": "Plane-wave DFT in VASP, for perfect, free-standing cuts through the crystal, relaxed in r²SCAN in their shortest repeat, and scaled to each other method's lattice. Sizes are nominal. The ballistic conductance counts the open channels at 300 K, and isn't a resistivity. It hasn't been checked against measurements."}, {"for": ["0.60 nm, of Ta4As4", "0.80 nm, of Ta7As7", "0.95 nm, of Ta10As10", "1.28 nm, of Ta18As18"], "about": "Plane-wave DFT in VASP, for perfect, free-standing cuts through the crystal, relaxed in r²SCAN in their shortest repeat, and scaled to each other method's lattice. PBEsol+SOC has spin–orbit coupling. Sizes are nominal. The ballistic conductance counts the open channels at 300 K, and isn't a resistivity. It hasn't been checked against measurements."}], "members": [{"member": "0.43 nm, of Ta2As2", "note": "It has moments in r²SCAN, unlike the bulk in these runs. r²SCAN tends to overestimate a metal's moments, so they may be too large or spurious.", "r²SCAN": 0.827, "PBEsol": 1.1, "RPBE": 1.06}, {"member": "0.60 nm, of Ta4As4", "note": "An atom moved by 1.5 Å from the ideal cut, so this has partly rebuilt itself, and may no longer have the named faces or the crystal's packing.", "r²SCAN": 0.814, "PBEsol": 0.824, "RPBE": 0.798, "PBEsol+SOC": 0.824}, {"member": "0.80 nm, of Ta7As7", "note": "An atom moved by 2.5 Å from the ideal cut, so this has partly rebuilt itself, and may no longer have the named faces or the crystal's packing. One of PBEsol's two first relaxations ran out of steps, and might have ended lower. In r²SCAN it has a gap, so only thermal carriers conduct, and their number is very unsure, as these functionals usually underestimate gaps. The work function is then counted from within that gap. In PBEsol, RPBE and PBEsol+SOC the conductance changes by over half within 0.1 eV of the chemical potential, so a small error in the levels would move it much.", "r²SCAN": 0.103, "PBEsol": 0.117, "RPBE": 0.137, "PBEsol+SOC": 0.157}, {"member": "0.95 nm, of Ta10As10", "note": "An atom moved by 1.8 Å from the ideal cut, so this has partly rebuilt itself, and may no longer have the named faces or the crystal's packing. In r²SCAN, PBEsol and RPBE it has a gap, so only thermal carriers conduct, and their number is very unsure, as these functionals usually underestimate gaps. The work function is then counted from within that gap.", "r²SCAN": 0.128, "PBEsol": 0.123, "RPBE": 0.133, "PBEsol+SOC": 0.17}, {"member": "1.28 nm, of Ta18As18", "note": "An atom moved by 2.0 Å from the ideal cut, so this has partly rebuilt itself, and may no longer have the named faces or the crystal's packing.", "r²SCAN": 0.211, "PBEsol": 0.261, "RPBE": 0.245, "PBEsol+SOC": 0.265}, {"member": "1.62 nm, of Ta29As29", "note": "An atom moved by 2.2 Å from the ideal cut, so this has partly rebuilt itself, and may no longer have the named faces or the crystal's packing. One of PBEsol's two first relaxations ran out of steps, and might have ended lower.", "r²SCAN": 0.122, "PBEsol": 0.129, "RPBE": 0.127}], "agreement": {"margin": 0.001, "all methods": {"on_each_member's_sign": {"agree": 6, "disagree": 0}, "on_each_pair's_order": {"agree": 12, "disagree": 3}}, "PBEsol against r²SCAN": {"on_each_member's_sign": {"agree": 6, "disagree": 0}, "on_each_pair's_order": {"agree": 14, "disagree": 1}, "mean_difference": 0.0582, "mean_absolute_difference_as_percent_of_the_mean_size": 16.3, "mean_absolute_difference_in_changes_between_members_as_percent_of_their_mean_size": 26.4}, "RPBE against r²SCAN": {"on_each_member's_sign": {"agree": 6, "disagree": 0}, "on_each_pair's_order": {"agree": 13, "disagree": 2}, "mean_difference": 0.0492, "mean_absolute_difference_as_percent_of_the_mean_size": 14.8, "mean_absolute_difference_in_changes_between_members_as_percent_of_their_mean_size": 23.6}, "PBEsol+SOC against r²SCAN": {"on_each_member's_sign": {"agree": 4, "disagree": 0}, "on_each_pair's_order": {"agree": 6, "disagree": 0}, "mean_difference": 0.04, "mean_absolute_difference_as_percent_of_the_mean_size": 12.7, "mean_absolute_difference_in_changes_between_members_as_percent_of_their_mean_size": 6.5}}}, {"quantity": "the excess energy over the bulk and any surplus element, for the nominal surface, in J/m²", "methods_and_checks": [{"for": ["0.43 nm, of Ta2As2", "1.62 nm, of Ta29As29"], "about": "Plane-wave DFT in VASP, for perfect, free-standing cuts through the crystal, relaxed in r²SCAN in their shortest repeat, and scaled to each other method's lattice. Sizes are nominal. The ballistic conductance counts the open channels at 300 K, and isn't a resistivity. It hasn't been checked against measurements."}, {"for": ["0.60 nm, of Ta4As4", "0.80 nm, of Ta7As7", "0.95 nm, of Ta10As10", "1.28 nm, of Ta18As18"], "about": "Plane-wave DFT in VASP, for perfect, free-standing cuts through the crystal, relaxed in r²SCAN in their shortest repeat, and scaled to each other method's lattice. PBEsol+SOC has spin–orbit coupling. Sizes are nominal. The ballistic conductance counts the open channels at 300 K, and isn't a resistivity. It hasn't been checked against measurements."}], "members": [{"member": "0.43 nm, of Ta2As2", "note": "It has moments in r²SCAN, unlike the bulk in these runs. r²SCAN tends to overestimate a metal's moments, so they may be too large or spurious.", "r²SCAN": 1.7, "PBEsol": 1.98, "RPBE": 1.45}, {"member": "0.60 nm, of Ta4As4", "note": "An atom moved by 1.5 Å from the ideal cut, so this has partly rebuilt itself, and may no longer have the named faces or the crystal's packing.", "r²SCAN": 0.95, "PBEsol": 1.16, "RPBE": 0.71}, {"member": "0.80 nm, of Ta7As7", "note": "An atom moved by 2.5 Å from the ideal cut, so this has partly rebuilt itself, and may no longer have the named faces or the crystal's packing. One of PBEsol's two first relaxations ran out of steps, and might have ended lower. In r²SCAN it has a gap, so only thermal carriers conduct, and their number is very unsure, as these functionals usually underestimate gaps. The work function is then counted from within that gap. In PBEsol, RPBE and PBEsol+SOC the conductance changes by over half within 0.1 eV of the chemical potential, so a small error in the levels would move it much.", "r²SCAN": 1.14, "PBEsol": 1.34, "RPBE": 0.86}, {"member": "0.95 nm, of Ta10As10", "note": "An atom moved by 1.8 Å from the ideal cut, so this has partly rebuilt itself, and may no longer have the named faces or the crystal's packing. In r²SCAN, PBEsol and RPBE it has a gap, so only thermal carriers conduct, and their number is very unsure, as these functionals usually underestimate gaps. The work function is then counted from within that gap.", "r²SCAN": 1.48, "PBEsol": 1.64, "RPBE": 1.17}, {"member": "1.28 nm, of Ta18As18", "note": "An atom moved by 2.0 Å from the ideal cut, so this has partly rebuilt itself, and may no longer have the named faces or the crystal's packing.", "r²SCAN": 1.56, "PBEsol": 1.75, "RPBE": 1.25}, {"member": "1.62 nm, of Ta29As29", "note": "An atom moved by 2.2 Å from the ideal cut, so this has partly rebuilt itself, and may no longer have the named faces or the crystal's packing. One of PBEsol's two first relaxations ran out of steps, and might have ended lower.", "r²SCAN": 1.59, "PBEsol": 1.78, "RPBE": 1.28}], "agreement": {"margin": 0.03, "all methods": {"on_each_member's_sign": {"agree": 6, "disagree": 0}, "on_each_pair's_order": {"agree": 14, "disagree": 0, "too_close_to_tell": 1}}, "PBEsol against r²SCAN": {"on_each_member's_sign": {"agree": 6, "disagree": 0}, "on_each_pair's_order": {"agree": 14, "disagree": 0, "too_close_to_tell": 1}, "mean_difference": 0.205, "mean_absolute_difference_as_percent_of_the_mean_size": 14.6, "mean_absolute_difference_in_changes_between_members_as_percent_of_their_mean_size": 12.9}, "RPBE against r²SCAN": {"on_each_member's_sign": {"agree": 6, "disagree": 0}, "on_each_pair's_order": {"agree": 14, "disagree": 0, "too_close_to_tell": 1}, "mean_difference": -0.283, "mean_absolute_difference_as_percent_of_the_mean_size": 20.2, "mean_absolute_difference_in_changes_between_members_as_percent_of_their_mean_size": 10.8}}}]}